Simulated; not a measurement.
{"formula": "K5EuTaP4", "space_group": "Cc", "property": "Bader charges", "method": {"name": "r²SCAN+rVV10, with Bader's analysis of the density", "program": "our DFT code", "known_error": "In our tests on over 100 crystals, our DFT code's and VASP's mean charges of an element differed by 0.01 e in the median, and by about 0.3 e at most, in perchlorates, where our DFT code's match a calculation with all the electrons."}, "notes": ["A Bader charge is not an oxidation state: in a salt it's usually smaller, and in an alloy it also counts how the atoms share the space.", "Our own script averages the atoms' charges, and gives any maximum of the density on a bond between two like atoms of a non-metal or metalloid to those atoms.", "The values leave out spin–orbit coupling.", "The remaining notes are on the crystal's structure and ground state.", "r²SCAN can make the volume of a compound of divalent Eu 5% too small.", "r²SCAN puts europium's filled 4f states too high, so the real gap may be much wider than r²SCAN's.", "The ground state's two gaps alone don't show whether spin–orbit coupling has inverted the bands.", "With spin–orbit coupling a gap in r²SCAN+rVV10 is usually too narrow, unless the bands are inverted, so it needn't be nearer the real one than the gap without.", "r²SCAN+rVV10 can choose the wrong magnetic order, or give one to a crystal that really has none."], "caution": "The crystal's structure or ground state is in some doubt; see the notes after the results.", "structure": {"cell": {"a": 9.996, "b": 17.508, "c": 7.603, "beta": 93.66}, "sites": [["K", "4a", 0, 0.029, 0], ["K", "4a", 0.0069, 0.3615, 0.316], ["K", "4a", 0.2295, 0.4289, 0.7685], ["K", "4a", 0.2933, 0.0681, 0.344], ["K", "4a", 0.2963, 0.265, 0.4987], ["Eu", "4a", 0.2019, 0.235, 0.0084], ["Ta", "4a", 0.0034, 0.1698, 0.6049], ["P", "4a", 0.0211, 0.1737, 0.2915], ["P", "4a", 0.1972, 0.1077, 0.7395], ["P", "4a", 0.2981, 0.3919, 0.1736], ["P", "4a", 0.4982, 0.2017, 0.2157]], "relaxed_in": "r²SCAN+rVV10", "starting_structure": "a guess, made by putting other elements into another crystal's structure, and relaxing or resizing it with learned potentials"}, "values": {"mean_charges_e": {"K": 0.75, "Eu": 1.38, "Ta": 1.53, "P": -1.66}, "mean_basin_volumes_Å3": {"K": 22.9, "Eu": 23.5, "Ta": 16.4, "P": 42.1}}, "ground_state": {"method": "r²SCAN+rVV10", "program": "our DFT code", "energy_above_hull_meV_per_atom": 0, "magnetic_order": "ferromagnetic", "kind_of_order_is_decided_in_this_method": false}, "notes_on_the_results": {"notes": ["The basins leave out 3% of the cell, where the density is under 0.001 electrons per bohr³.", "The remaining notes are on the crystal's structure and ground state.", "The magnetic order is undecided, since the lowest states are too close to rank with confidence."]}, "run_times": {"this_property": ["Our DFT code, r²SCAN+rVV10 single point with Bader charges (22 atoms, 72 k-points, spin-polarised): 2.2 min on 16 vCPUs (Intel Xeon)."]}}